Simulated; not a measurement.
{"property": "segregation of a dopant, solute or vacancy to a planar fault", "host": "AlP", "host_structure": "zinc-blende", "fault": "intrinsic stacking fault on (1 1 1)", "guest": "Mg on a site of Al, at a charge of −1", "series": ["Guests on sites of Al at the intrinsic stacking fault on (1 1 1) in zinc-blende AlP"], "definition": "A segregation energy is that of the cell with the guest at a site, less that with it at the reference, 12.3 Å from the fault's middle. A negative one means that the fault binds the guest. The cell has a uniform background of opposite charge, and no free carriers. The record is for this charge alone, which needn't be the stable one. The fault is polar: in r²SCAN an electron's potential energy steps by +0.069 eV across it, as the height rises towards the cation face. So a negative guest lies 0.069 eV higher anywhere above the fault, until free carriers screen the step. Its energies are shifted to count from the crystal on the other side, with the repeated cell's own field taken out. Every method takes r²SCAN's step, so they agree more than they otherwise would. ", "method": "r²SCAN in VASP 6.6.1, with plane waves and PAW, in a fixed periodic cell of 192 sites, in which the faults lie 25 Å apart and the guest 13.4 Å from its images. The learned potential PET-MAD, which knows no charge, relaxed 24 starts, with the guest or its neighbours pushed off each site. r²SCAN relaxed every atom, from each ideal site, shaken and without symmetry. It took the PAW files P, Al and Mg, and our own optimiser moved the atoms. Any Bader charges are critic2's, on VASP's grid, and any moments are within the PAW spheres. The plane waves had a cutoff of 350 eV, with Gaussian smearing of 0.01 eV, and energies are taken to zero width. The k-mesh was 2×2×1, shifted off Γ. Each final structure was run with and without spin, unless it had closed shells and a gap of over 0.4 eV, and the lower state kept. HSE06 and PBEsol repeated the main sites as single points on r²SCAN's structures, at 350 and 350 eV. The structures were scaled by 1.000 for PBEsol, which brings the pure host to that functional's own volume. HSE06 began from r²SCAN's spin, at the one k-point (¼, ¼, ¼) and with a coarser grid for the orbitals, and its energies add r²SCAN's change from those to its own mesh and grid. There is no spin–orbit coupling, and no vibration or temperature. Neighbours are listed out to 2.89 Å, or to 1.22 times the nearest one's distance if that is more. The clean fault's and the perfect crystal's values are from smaller cells, with their own meshes and cutoffs. VASP's warning BRMIX is harmless where it comes from starting a charged cell with neutral atoms' densities.", "known_errors": "No segregation energy has been checked against a measurement. Wider or longer cells moved ten guests' energies by 0.003 eV (3%) on average, and at most by 0.019. A search with about three times the starts, and harder shakes, changed one of 32 cases drawn at random by over 0.01 eV: an interstitial H, by 0.08. None of those guests had a lone pair. Any checks and tests that are quoted were made in another program, our DFT code, on like cells. On 33 cases in semiconductors, the two programs' segregation energies differed on average by 0.005 eV (2%) in r²SCAN and 0.004 (2%) in HSE06, and at most by 0.04 of 1.5 eV.", "segregation_energy_on_the_site_nearest_the_fault's_middle_eV": {"r2SCAN": -0.015, "HSE06": -0.011, "PBEsol": -0.008}, "agreement": "A method is within 0.01 of zero, so the sign is unsure. They span 0.007, or 62% of their mean size.", "lowest_site_near_the_fault": {"height_ang": -2.77, "segregation_energy_eV": {"r2SCAN": -0.019, "HSE06": -0.021, "PBEsol": -0.018}}, "sites": [{"height_ang": 0.4, "segregation_energy_eV": {"r2SCAN": -0.015, "HSE06": -0.011, "PBEsol": -0.008}, "r2SCAN": {"without_the_guest": {"stacking": "hexagonal", "neighbours_ang": "3 P at 2.371, 1 P at 2.377"}, "neighbours_ang": "3 P at 2.485, 1 P at 2.492", "move_off_the_site_ang": 0.0, "bader_charge_e": 1.6, "gap_on_a_mesh_that_misses_the_band_edges_eV": 1.99}}, {"height_ang": -2.77, "segregation_energy_eV": {"r2SCAN": -0.019, "HSE06": -0.021, "PBEsol": -0.018}, "r2SCAN": {"without_the_guest": {"stacking": "hexagonal", "neighbours_ang": "3 P at 2.371, 1 P at 2.377"}, "neighbours_ang": "3 P at 2.482, 1 P at 2.489", "move_off_the_site_ang": 0.01, "bader_charge_e": 1.6, "gap_on_a_mesh_that_misses_the_band_edges_eV": 2.03}}, {"height_ang": 3.56, "segregation_energy_eV": {"r2SCAN": 0.035}, "r2SCAN": {"without_the_guest": {"stacking": "cubic", "neighbours_ang": "4 P at 2.369"}, "neighbours_ang": "3 P at 2.482, 1 P at 2.487", "move_off_the_site_ang": 0.01, "bader_charge_e": 1.6, "gap_on_a_mesh_that_misses_the_band_edges_eV": 2.0}}, {"height_ang": -5.94, "segregation_energy_eV": {"r2SCAN": -0.003}, "r2SCAN": {"without_the_guest": {"stacking": "cubic", "neighbours_ang": "4 P at 2.369"}, "neighbours_ang": "3 P at 2.478, 1 P at 2.483", "move_off_the_site_ang": 0.0, "bader_charge_e": 1.6, "gap_on_a_mesh_that_misses_the_band_edges_eV": 2.09}}, {"height_ang": 9.88, "segregation_energy_eV": {"r2SCAN": 0.068}, "r2SCAN": {"without_the_guest": {"stacking": "cubic", "neighbours_ang": "4 P at 2.369"}, "neighbours_ang": "3 P at 2.478, 1 P at 2.483", "move_off_the_site_ang": 0.01, "bader_charge_e": 1.6, "gap_on_a_mesh_that_misses_the_band_edges_eV": 2.09}}, {"height_ang": -12.26, "role": "the reference", "stands_at_eV": 0.0, "r2SCAN": {"without_the_guest": {"stacking": "cubic", "neighbours_ang": "4 P at 2.369"}, "neighbours_ang": "3 P at 2.478, 1 P at 2.483", "move_off_the_site_ang": 0.01, "bader_charge_e": 1.6, "gap_on_a_mesh_that_misses_the_band_edges_eV": 2.14}}], "clean_fault_r2SCAN": {"energy_mJ_per_m2": 22.9, "expansion_along_the_normal_ang": 0.022, "volume_for_each_site_ang3": 20.5}, "perfect_crystal_r2SCAN": {"space_group": "F-43m (216)", "unstrained_cell_to_which_the_indices_refer": {"a_ang": 5.472, "b_ang": 5.472, "c_ang": 5.472, "alpha": 90.0, "beta": 90.0, "gamma": 90.0}, "bulk_modulus_at_fixed_shape_and_sites_GPa": 91, "unstrained_gap_on_its_own_denser_mesh_eV": 1.92}, "structures_r2SCAN": {"about": "The atoms are those nearest the guest, in Å from it, with z along the fault's normal.", "cell_ang": [[11.608, -6.702, 0.0], [0.0, 13.404, 0.0], [0.0, 0.0, 25.297]], "at_a_height_of_0.4_ang": ["Mg 0.000 0.000 0.000", "P -0.001 2.344 -0.825", "P 2.029 -1.172 -0.826", "P -2.031 -1.171 -0.826", "P -0.001 0.000 2.492", "Al 1.951 -1.126 -3.157", "Al 3.878 -0.021 -0.009", "Al -1.953 -1.126 -3.157", "Al -0.001 2.256 -3.156", "Al 1.957 -3.349 -0.009", "Al 1.920 3.372 -0.010", "Al -1.960 -3.348 -0.009", "Al -3.880 -0.021 -0.009", "Al -1.923 3.371 -0.009", "Al -1.924 -1.110 3.189", "Al -0.002 2.221 3.190", "Al 1.922 -1.111 3.190", "P -0.001 0.002 -3.943"], "at_the_reference": ["Mg 0.000 0.000 0.000", "P 2.020 1.167 -0.831", "P -0.002 -2.334 -0.831", "P -2.023 1.167 -0.831", "P -0.002 0.000 2.483", "Al 1.922 -1.110 3.176", "Al 3.876 0.022 -0.020", "Al -0.002 2.222 3.176", "Al 1.956 3.348 -0.020", "Al -1.926 -1.110 3.176", "Al 1.919 -3.369 -0.020", "Al -1.960 3.346 -0.019", "Al -1.922 -3.369 -0.021", "Al -3.879 0.022 -0.020", "Al 1.956 1.130 -3.157", "Al -0.002 -2.261 -3.157", "Al -1.960 1.130 -3.157"]}, "run_times": ["r²SCAN relaxation of the perfect crystal, in VASP (2 atoms): 87 s on 16 vCPUs (Intel Xeon).", "r²SCAN relaxation of a fault, with single points of it and of the perfect crystal, in VASP, 2 runs (16 to 28 atoms): 332 to 987 s each on 32 vCPUs (AMD EPYC, Intel Xeon).", "a search of a guest's sites and forms on the learned potential PET-MAD (192 atoms): 109 s on 16 vCPUs (AMD EPYC).", "r²SCAN runs of the wide cell without a guest, in VASP, 2 runs (192 atoms): 815 to 2,170 s each on 32 vCPUs (AMD EPYC).", "r²SCAN relaxation and single point of a guest at one site, in VASP, 6 runs (192 atoms): 857 to 1,745 s each on 32 vCPUs (AMD EPYC).", "HSE06 single points on r²SCAN's structures, in VASP, 3 runs (192 atoms): 1,150 to 1,611 s each on 32 vCPUs (AMD EPYC).", "PBEsol search for the perfect crystal's volume, in VASP (2 atoms): 7 s on 16 vCPUs (Intel Xeon).", "PBEsol single points on r²SCAN's structures, in VASP, 3 runs (192 atoms): 184 to 214 s each on 32 vCPUs (AMD EPYC, Intel Xeon)."]}